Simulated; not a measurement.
{"property": "how strain changes a point defect's energies", "host": "monoclinic ZrO2", "formula": "ZrO2", "defect": "Ca on a site of Zr paired with N on a site of O", "symbol": "Ca_Zr–N_O", "method": "Plane-wave PAW DFT, in a supercell of 144 sites with one k-point away from Γ, Gaussian smearing of 0.01 eV and no symmetry, at 0 K and without vibrations, dispersion or spin–orbit coupling. Each charge starts from its own lowest site, structure and spin, which a search of many sites, rebonded shapes and random moves had found in r²SCAN and HSE06, without strain and with an older build. HSE06 relaxed the atoms to 0.005 eV/Å without strain, and to 0.01 at each strain of the series. DD-r²SCAN and r²SCAN each moved the atoms again, without strain. Each method has its own lattice and elastic constants, and its cutoff's middle is 510 eV in HSE06, 570 eV in DD-r²SCAN and 570 eV in r²SCAN. DD-r²SCAN is a dielectric-dependent global hybrid on r²SCAN, whose 20.6% of exact exchange is the inverse of r²SCAN's optical permittivity. Each relaxed cell was searched for lower electronic states, with an open shell's net spin held. A strained one starts from the unstrained structure and magnetic order, so another form may come lower under strain. Dipoles come from the stress less the perfect supercell's, averaged over the defect's own symmetry. Charged formation energies have Kumagai and Oba's correction, with r²SCAN's static permittivity and its slope in the strain. Their dipoles take the band edge's own slope, in place of the program's estimated offset.", "known_error": "Against measurements, and as a share of their mean size, HSE06 missed the volumes of 12 dopants in Si, Ge, GaAs and diamond by 20% on average, the pressure shifts of 16 levels in Si, Ge, GaAs and InP by 19%, and the traceless dipoles of 6 defects in Si and diamond by 26%, with every clear sign right. Most of those levels' shifts are largely the band's own. No other host was checked, and so no oxide or nitride.", "definitions": "Strain and stress are positive in tension. The conventional cell's a lies along x and its b in the plane of x and y, and tensors are listed as xx, yy, zz, yz, xz and xy. The elastic dipole is minus the formation energy's slope in the strain, with the atoms' chemical potentials fixed. The relaxation volume is that energy's slope in the pressure, where 1 Å³ is 6.24 meV/GPa. It's the crystal's change of volume at a fixed number of sites. An atom's listed neighbours are only its nearest, and may leave out bonds that are over about a tenth longer. A charged defect's values depend on where its electrons go, and have the Fermi level tied to the valence band's top unless they name the conduction band. Where a strain splits either edge, dipoles and slopes take its mean, while the series takes the highest valence state and the lowest conduction one. Under biaxial strain the crystal is a film on the named plane with a free face, and under uniaxial stress a bar along the named direction with free sides, both by linear elasticity. The values hold only for the printed form and its copies under the host's symmetry. Any form on an unlike site or along an unlike bond wasn't strained, though it can lie close in energy and have slopes of the other sign.", "notes": ["By the search it can also take the charge -3, -1, 0 and +5, at which it wasn't strained.", "All the methods share a supercell and k-point that needn't have the host's symmetry. Where an unpaired electron has nearly equal orbitals to choose from, that can pick one or turn the dipole."], "host_crystal": {"space_group": "P2_1/c", "a_b_c_Å": {"HSE06": [5.15, 5.197, 5.323], "DD-r²SCAN": [5.135, 5.199, 5.305], "r²SCAN": [5.153, 5.225, 5.33]}, "β_in_HSE06_degrees": 99.6, "volume_per_atom_Å3": {"HSE06": 11.71, "DD-r²SCAN": 11.65, "r²SCAN": 11.8}, "bulk_modulus_GPa": {"HSE06": 203, "DD-r²SCAN": 185, "r²SCAN": 176}, "elastic_constants_in_HSE06_GPa": {"C11": 344, "C12": 177, "C13": 107, "C15": 45, "C22": 393, "C23": 170, "C25": -6, "C33": 293, "C35": 1, "C44": 87, "C46": -10, "C55": 92, "C66": 130}, "band_gap_eV": {"HSE06": 5.3, "DD-r²SCAN": 6.02, "r²SCAN": 4.15}, "gap_under_pressure_meV_per_GPa": {"HSE06": -3.6, "DD-r²SCAN": 1.9, "r²SCAN": 0.8}, "dipole_to_add_per_unit_charge_for_the_conduction_band_in_HSE06_eV": [0.1, 3.7, -3.5, 0.0, -2.1, 0.0]}, "states": [{"charge": 3, "net_spin_μB": 0, "structure_in_HSE06": {"point_group_within_0.1_Å": "1", "in_words": "One Ca has 6 O at 2.15 to 2.35 Å, and lies 0.29 Å from a site of Zr, which in the perfect crystal has 7 neighbours at a mean 2.15 Å. One N lies between the sites, with 2 O at 1.23 to 1.26 Å. One O has 1 N at 1.23 Å, 1 Ca at 2.30 Å and 1 Zr at 2.33 Å, and lies 0.74 Å from a site of O, which in the perfect crystal has 3 neighbours at a mean 2.08 Å. A site of O, which in the perfect crystal has 3 neighbours at a mean 2.08 Å, is empty, with 2 Zr at 2.29 to 2.35 Å and 1 Ca at 2.31 Å from its middle. The host's other largest moves are O by 0.55 Å, Zr by 0.40 Å and O by 0.36 Å.", "nearest_atoms_Å": ["Ca 0.78 1.41 0.71", "O -0.55 -0.47 0.67", "N -0.20 -1.38 -0.07", "O -0.78 -2.46 0.22", "O 1.50 2.78 2.19", "O -1.20 2.21 0.22", "O 1.92 2.79 -0.61", "Zr 1.29 -1.18 -2.05", "Zr -2.60 -1.42 1.21", "O 1.71 0.03 2.36", "Zr -2.03 1.72 -1.56", "O 2.15 -0.04 -0.49", "O 0.28 -0.15 -3.56"]}, "Bader_charges_and_volumes_in_HSE06": "Ca +1.59 e and 11.2 Å³; N +0.56 e and 7.4 Å³; O -0.67 e and 11.1 Å³; the perfect host's O -1.36 e and 12.7 Å³; the perfect host's Zr +2.73 e and 9.8 Å³", "elastic_dipole_eV": {"HSE06": [20.0, 17.8, 24.6, 2.3, 3.2, -6.6], "DD-r²SCAN": [19.2, 18.0, 22.8, 2.2, 3.1, -6.2], "r²SCAN": [18.6, 17.9, 21.5, 2.0, 2.9, -5.9]}, "relaxation_volume_Å3": {"HSE06": 16.8, "DD-r²SCAN": 17.6, "r²SCAN": 17.7}, "relaxation_volume_with_the_Fermi_level_at_the_conduction_band_Å3": {"HSE06": 15.1, "DD-r²SCAN": 18.5, "r²SCAN": 18.1}, "slopes_of_the_formation_energy": {"meV_per_%_of_biaxial_strain": {"(0 0 1)": {"HSE06": -132, "DD-r²SCAN": -130, "r²SCAN": -137}}, "meV_per_%_of_strain_under_uniaxial_stress": {"[1 0 0]": {"HSE06": -80, "DD-r²SCAN": -88, "r²SCAN": -83}}}}, {"charge": 2, "net_spin_μB": 1, "structure_in_HSE06": {"point_group_within_0.04_Å": "1", "in_words": "One Ca has 6 O at 2.16 to 2.36 Å, and lies 0.24 Å from a site of Zr, which in the perfect crystal has 7 neighbours at a mean 2.15 Å. One N lies between the sites, with 2 O at 1.32 to 1.36 Å. A site of O, which in the perfect crystal has 3 neighbours at a mean 2.08 Å, is empty, with 2 Zr at 2.25 to 2.34 Å and 1 Ca at 2.30 Å from its middle. The host's other largest moves are O by 0.51 Å, O by 0.41 Å and O by 0.39 Å. The largest moments, in μB, are 0.56 on N, 0.19 on O and 0.12 on O.", "nearest_atoms_Å": ["Ca 0.60 1.18 0.92", "N -0.39 -1.46 0.17", "O -0.65 -0.72 1.24", "O -0.93 -2.69 0.41", "O 1.33 2.60 2.38", "O -1.35 2.05 0.40", "Zr 1.10 -1.35 -1.81", "O 1.75 2.60 -0.41", "Zr -2.19 1.53 -1.37", "O 2.03 -0.20 -0.28", "O 1.64 -0.15 2.57", "O 0.10 -0.32 -3.35"]}, "Bader_charges_and_volumes_in_HSE06": "Ca +1.60 e and 11.2 Å³; N +0.18 e and 9.2 Å³", "elastic_dipole_eV": {"HSE06": [18.0, 9.7, 16.9, 0.5, 2.7, -5.3], "DD-r²SCAN": [18.5, 9.8, 17.3, 0.4, 2.3, -5.2], "r²SCAN": [17.9, 9.9, 16.7, 0.4, 2.2, -4.9]}, "relaxation_volume_Å3": {"HSE06": 12.6, "DD-r²SCAN": 14.8, "r²SCAN": 15.1}, "relaxation_volume_with_the_Fermi_level_at_the_conduction_band_Å3": {"HSE06": 11.4, "DD-r²SCAN": 15.4, "r²SCAN": 15.3}, "slopes_of_the_formation_energy": {"meV_per_%_of_biaxial_strain": {"(0 0 1)": {"HSE06": -106, "DD-r²SCAN": -99, "r²SCAN": -102}}, "meV_per_%_of_strain_under_uniaxial_stress": {"[1 0 0]": {"HSE06": -105, "DD-r²SCAN": -124, "r²SCAN": -117}}}}, {"charge": 1, "net_spin_μB": 2, "structure_in_HSE06": {"point_group_within_0.04_Å": "1", "in_words": "One Ca has 6 O at 2.14 to 2.36 Å and 1 N at 2.45 Å, and lies 0.30 Å from a site of Zr, which in the perfect crystal has 7 neighbours at a mean 2.15 Å. One N has 1 O at 1.24 Å, and lies 0.88 Å from a site of O, which in the perfect crystal has 3 neighbours at a mean 2.08 Å. The host's other largest moves are O by 0.93 Å. The largest moments, in μB, are 1.06 on N and 0.55 on O.", "nearest_atoms_Å": ["Ca 0.61 0.76 0.73", "N -0.63 -0.79 -0.71", "O -0.69 -1.12 0.48", "O 1.31 2.14 2.22", "O -1.36 1.62 0.27", "O 1.73 2.16 -0.60", "O 1.54 -0.61 2.37", "O 2.06 -0.66 -0.47"]}, "Bader_charges_and_volumes_in_HSE06": "Ca +1.58 e and 10.8 Å³; N -0.13 e and 10.8 Å³", "elastic_dipole_eV": {"HSE06": [15.5, 12.1, 12.2, 1.1, 3.5, -0.1], "DD-r²SCAN": [15.9, 12.1, 12.4, 1.2, 3.2, 0.1], "r²SCAN": [15.1, 11.6, 11.6, 1.2, 3.1, 0.1]}, "relaxation_volume_Å3": {"HSE06": 10.2, "DD-r²SCAN": 11.3, "r²SCAN": 11.1}, "relaxation_volume_with_the_Fermi_level_at_the_conduction_band_Å3": {"HSE06": 9.6, "DD-r²SCAN": 11.6, "r²SCAN": 11.2}, "slopes_of_the_formation_energy": {"meV_per_%_of_biaxial_strain": {"(0 0 1)": {"HSE06": -146, "DD-r²SCAN": -143, "r²SCAN": -139}}, "meV_per_%_of_strain_under_uniaxial_stress": {"[1 0 0]": {"HSE06": -72, "DD-r²SCAN": -84, "r²SCAN": -78}}}}], "levels": [{"transition": "(+3/+2)", "above_the_valence_band_eV": {"HSE06": 1.18, "DD-r²SCAN": 1.33, "r²SCAN": 0.45}, "growth_of_its_distance_from_the_valence_band_meV_per_GPa": {"HSE06": -27, "DD-r²SCAN": -17, "r²SCAN": -16}, "growth_of_its_distance_from_the_conduction_band_meV_per_GPa": {"HSE06": 23, "DD-r²SCAN": 19, "r²SCAN": 17}}, {"transition": "(+2/+1)", "above_the_valence_band_eV": {"HSE06": 1.9, "DD-r²SCAN": 2.05, "r²SCAN": 0.93}, "growth_of_its_distance_from_the_valence_band_meV_per_GPa": {"HSE06": -15, "DD-r²SCAN": -22, "r²SCAN": -25}, "growth_of_its_distance_from_the_conduction_band_meV_per_GPa": {"HSE06": 11, "DD-r²SCAN": 24, "r²SCAN": 25}}], "agreement_of_the_methods": "Each of the defect's volumes and slopes has 3 methods. Of the 16 that aren't close to zero, they agree on every sign, and their range is a median 16% of the largest size. They agree on the order of the charges' volumes.", "series_in_HSE06": {"hydrostatic_pressure": {"volume_change_%": [-1.5, 0.0, 1.5], "pressure_GPa": [2.91, 0.0, -3.05], "band_gap_eV": [5.294, 5.296, 5.311], "charge_+3": {"change_in_formation_energy_meV": [310, 0, -337], "the_same_at_the_conduction_band_meV": [303, 0, -293], "mean_distance_from_Ca_to_its_6_nearest_O_Å": [2.241, 2.256, 2.272], "mean_distance_from_N_to_its_2_nearest_O_Å": [1.244, 1.244, 1.244]}, "charge_+2": {"change_in_formation_energy_meV": [244, 0, -243], "the_same_at_the_conduction_band_meV": [240, 0, -213], "mean_distance_from_Ca_to_its_6_nearest_O_Å": [2.25, 2.265, 2.282], "mean_distance_from_N_to_its_2_nearest_O_Å": [1.343, 1.344, 1.345]}, "charge_+1": {"change_in_formation_energy_meV": [194, 0, -194], "the_same_at_the_conduction_band_meV": [192, 0, -180], "mean_distance_from_Ca_to_its_6_nearest_O_Å": [2.248, 2.261, 2.276], "mean_distance_from_N_to_its_1_nearest_O_Å": [1.238, 1.238, 1.238]}, "(+3/+2)_above_the_valence_band_eV": [1.115, 1.18, 1.275], "(+2/+1)_above_the_valence_band_eV": [1.854, 1.904, 1.952]}, "biaxial_strain_on_(0 0 1)": {"strain_%": [-2.0, -1.0, 0.0, 1.0, 2.0], "stress_GPa": [-8.19, -4.09, 0.0, 3.97, 7.74], "volume_change_per_unit_strain": 1.05, "band_gap_eV": [5.553, 5.396, 5.296, 5.226, 5.17], "rise_of_the_valence_top_beyond_its_mean_slope_meV": [-42, -12, 0, -10, -36], "charge_+3": {"change_in_formation_energy_meV": [62, 74, 0, -170, -413], "the_same_at_the_conduction_band_meV": [833, 374, 0, -381, -791], "mean_distance_from_Ca_to_its_6_nearest_O_Å": [2.229, 2.242, 2.256, 2.272, 2.29], "mean_distance_from_N_to_its_2_nearest_O_Å": [1.242, 1.243, 1.244, 1.244, 1.245]}, "charge_+2": {"change_in_formation_energy_meV": [84, 67, 0, -129, -305], "the_same_at_the_conduction_band_meV": [598, 267, 0, -270, -557], "mean_distance_from_Ca_to_its_6_nearest_O_Å": [2.239, 2.251, 2.265, 2.28, 2.296], "mean_distance_from_N_to_its_2_nearest_O_Å": [1.341, 1.342, 1.344, 1.345, 1.346]}, "charge_+1": {"change_in_formation_energy_meV": [218, 125, 0, -162, -354], "the_same_at_the_conduction_band_meV": [475, 225, 0, -232, -480], "mean_distance_from_Ca_to_its_6_nearest_O_Å": [2.234, 2.247, 2.261, 2.276, 2.292], "mean_distance_from_N_to_its_1_nearest_O_Å": [1.236, 1.237, 1.238, 1.239, 1.24]}, "(+3/+2)_above_the_valence_band_eV": [1.202, 1.173, 1.18, 1.221, 1.289], "(+2/+1)_above_the_valence_band_eV": [2.038, 1.962, 1.904, 1.871, 1.855]}, "uniaxial_stress_along_[1 0 0]": {"strain_%": [-1.0, 0.0, 1.0], "stress_GPa": [-2.3, 0.0, 2.43], "volume_change_per_unit_strain": 0.47, "band_gap_eV": [5.296, 5.296, 5.285], "charge_+3": {"change_in_formation_energy_meV": [81, 0, -92], "the_same_at_the_conduction_band_meV": [81, 0, -126], "mean_distance_from_Ca_to_its_6_nearest_O_Å": [2.251, 2.256, 2.262], "mean_distance_from_N_to_its_2_nearest_O_Å": [1.244, 1.244, 1.244]}, "charge_+2": {"change_in_formation_energy_meV": [108, 0, -110], "the_same_at_the_conduction_band_meV": [108, 0, -132], "mean_distance_from_Ca_to_its_6_nearest_O_Å": [2.26, 2.265, 2.271], "mean_distance_from_N_to_its_2_nearest_O_Å": [1.344, 1.344, 1.344]}, "charge_+1": {"change_in_formation_energy_meV": [72, 0, -74], "the_same_at_the_conduction_band_meV": [72, 0, -85], "mean_distance_from_Ca_to_its_6_nearest_O_Å": [2.257, 2.261, 2.266], "mean_distance_from_N_to_its_1_nearest_O_Å": [1.238, 1.238, 1.238]}, "(+3/+2)_above_the_valence_band_eV": [1.207, 1.18, 1.163], "(+2/+1)_above_the_valence_band_eV": [1.868, 1.904, 1.939]}}, "run_times": ["HSE06 relaxation and search for lower states of the perfect supercell, in the DFT code (144 atoms): 37 s on one H200.", "HSE06 relaxation and search for lower states, in the DFT code, 3 runs (144 atoms): 34 to 43 s each on one H100.", "HSE06 relaxations and searches for lower states under strain of the perfect supercell, in the DFT code, 2 runs (144 atoms): 54 to 107 s each on one H100.", "HSE06 relaxations and searches for lower states under strain of the perfect supercell, in the DFT code (144 atoms): 51 s on one H200.", "HSE06 relaxations and searches for lower states under strain, in the DFT code, 3 runs (144 atoms): 194 to 295 s each on one H100.", "DD-r²SCAN relaxation and search for lower states of the perfect supercell, in the DFT code (144 atoms): 49 s on one H200.", "DD-r²SCAN relaxation and search for lower states, in the DFT code, 3 runs (144 atoms): 46 to 47 s each on one H100.", "r²SCAN relaxation and search for lower states of the perfect supercell, in the DFT code (144 atoms): 147 s on 8 vCPUs (AMD EPYC).", "r²SCAN relaxation and search for lower states, in the DFT code, 3 runs (144 atoms): 418 to 671 s each on 8 vCPUs (AMD EPYC 9755)."]}